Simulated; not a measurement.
{"material": "Fm-3m Ni(111) on P-3m1 GeSb₄Te₇(0001)", "family": "metals on semiconductors and insulators", "design": {"substrate": "GeSb4Te7", "film": "Ni", "fit": 1}, "method": "Our DFT code. r²SCAN+rVV10 with PAW at 480 eV and a dipole correction, on two stoichiometric slabs that meet at one interface, in vacuum. A metal's slab is about 12 Å thick, and another's about 18 to 22 Å, or less in the densest crystals. The learned potential PET-MAD, with D3, thins the strained film, relaxes each slab's far face, and searches the placings of a few stored endings. It moves a magnetic metal, and some other magnets, only as a whole, and those thin as a usual metal does. For up to three pairs of endings, DFT then relaxes up to 6 Å on each side of the interface, with the rest of the film rigid, and the same atoms of each slab alone. The values are those of the pair with the highest work of separation less the cost of its two cuts, which is the potential's less what the bare slabs gain in DFT. Band edges are the unstrained bulk crystals' in HSE06, plus spin–orbit shifts from r²SCAN in VASP where an element is as heavy as Cu (in a magnet, only with Se, Br, Te or I). They are lined up by the atoms' potentials in each slab's middle, and followed to the interface along any field there. Where a metal's carriers enter r²SCAN's own bands, they are read just behind the relaxed atoms. The crystals were relaxed once beforehand in VASP's r²SCAN+rVV10, and PET-MAD ranked their faces.", "check_against_measurements": {"summary": "The barriers were compared with published measurements on 249 pairs, whatever face was measured and with a pair's two barriers related by its measured gap, and were 0.45 eV off for electrons and 0.53 for holes (root mean square), with the largest misses on wide gaps. Their differences between two substrates under one metal beat predicting none, though for electrons only narrowly without the gaps of over 5 eV, but those between two metals on one substrate didn't: they were 0.44 eV off against 0.38, though 70% of those measured at 0.2 eV or more had the right sign. The works were compared with those of 62 pairs, mostly from liquid drops on ceramics or glass and then raised by 28% (the median by which the solid metals' calculated surface energies exceed their liquids' measured surface tensions), and were 0.76 J/m² too high on average, most of all on nitrides, SiC and diamond, and their differences were worse than predicting none (1.04 against 0.54 J/m²). The dipole is unchecked. Where two metals' barriers were calculated to differ by 0.65 eV or more, the measured difference was typically a third of that, so a ranking of metals is the calculation's, and may not hold in real contacts. The 25 electron barriers that were calculated at 0.6 eV or less, with 1.5 eV or more for holes, were 0.5 eV too low on average. About a fifth of the library was added after this comparison: most of its magnets, ordered alloys and semimetals, every crystal of over 24 atoms, and those with Pr, Nd or a noble gas. Eleven electron barriers with those metals, seven of them Cr's, were then 0.77 eV off, or 0.43 without Cr on BN, which was 2.2 eV too low. Three more were stopped unfinished.", "properties": {"electron barrier": {"bar": "missed, with an error in a change of substrate of 0.63 eV, against a bar of 0.40 and 1.31 for predicting no change", "least_change_taken_as_resolved": "0.65 eV"}, "hole barrier": {"bar": "missed, with an error in a change of substrate of 0.80 eV, against a bar of 0.40 and 1.71 for predicting no change", "least_change_taken_as_resolved": "0.8 eV"}}, "failed": {"a barrier's change between two metals on one substrate": "an error of 0.44 eV, against a bar of 0.40 and 0.38 for predicting no change", "work of separation": "an error in a change of 1.04 J/m², against a bar of 0.45 and 0.54 for predicting no change"}}, "known_limit": "Against measurements of liquid metals on crystals with a gap, this method's works of separation did worse than predicting no change. They are those of ideal, clean faces, and can be many times the measured ones, above all on diamond, SiC and nitrides.", "no_result": "The band edges of bulk GeSb₄Te₇ couldn't be calculated, so no DFT was run on the interface. The electrons did not reach self-consistency.", "run_times": ["structure search with the learned potential PET-MAD and D3 (30 atoms): 65 s on 16 vCPUs (AMD EPYC).", "r²SCAN+rVV10 potentials and edges of a bulk crystal in our DFT code (12 atoms): 17 s on 16 vCPUs (AMD EPYC).", "HSE06 band edges of a bulk crystal in our DFT code (12 atoms): 36 s on 16 vCPUs (AMD EPYC).", "a step, with no result: 393 s on 16 vCPUs (AMD EPYC)."]}